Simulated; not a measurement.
{"title": "Ar dissolved in Al₃Sc, between its sites and at its vacancies", "series": ["Ar in intermetallic compounds, at vacancies", "Ar in intermetallic compounds, between the sites", "Light impurities in Al₃Sc, at Al vacancies", "Light impurities in Al₃Sc, at Sc vacancies", "Light impurities in Al₃Sc, between the sites"], "method": "Plane-wave PAW DFT in VASP 6.6.1, in a neutral periodic cell of the ideal crystal, of fixed size, with no spin–orbit coupling. The supercells have no spin, though PBEsol tested the guest's main structures for a moment. The learned potentials PET-OMat-S 1.0 and PET-MAD-S 1.6 proposed structures and shaped the optimiser's steps, and give none of the values. r²SCAN relaxed them with quicker settings: a coarse 2×2×2 k-mesh, a smearing of 0.2 eV, a cutoff of 400 eV, and softer PAW datasets, some with fewer semicore shells. Those also gave the guest's force constants, by central differences with the host held still. Its final energies are single points at 500 eV, with the recommended or harder datasets, on a 5×5×5 mesh in the coarse mesh's density (Harris's energy), extrapolated from a smearing of 0.1 eV to none. For those each structure was given any symmetry that it had within 0.1 Å, and stretched to those datasets' lattice, which was relaxed at 800 eV. r²SCAN+rVV10, PBEsol and RPBE gave single points at those structures on the coarse mesh, stretched to each one's own lattice (for r²SCAN+rVV10 only to first order, by the pressure), and take r²SCAN's correction for the mesh and its force constants. Each relaxed its own gases and elements.", "search": "Each potential relaxed the guest from starts all over the crystal and within 2.8 Å of each vacancy, and shook the lowest forms. Forms with a neighbour of another element in the vacancy, and the guest at that neighbour's site, were also sought. r²SCAN screened the unlike low ones by single points, and relaxed the likeliest. A lower form can be missed, and the guest meets no other defect or guest. Twenty random cases were searched again, harder and from another seed but with the same potentials. They gave no lower interstitial, and one trap that was 0.04 eV lower. ", "definitions": "A solution energy is that of putting one guest atom in the crystal, in the lowest form found, and is positive where that costs energy. It's static unless it has the zero-point energies, of the guest and the gas alone. At a vacancy the guest may take the empty site or lie beside it, and the removed atom joins its own pure element (face-centred cubic Al; hexagonal close-packed Sc), so those energies are lower in a crystal that is poor in that element, and the sites are not for one equilibrium. A binding energy is that gained when an interstitial guest meets a vacancy that is already there. A solubility is the guests per host atom in equilibrium with 1 bar of each named gas, for an ideal gas and guests that don't meet. Above about −2 it only says how far the guest's activity must fall for the solution to be dilute, and any compound that the guest forms with the host would cap it. Values at a temperature count the guest's own harmonic vibrations and its equivalent places, but not the host's vibrations, expansion, melting or changes of phase, which can be worth a decade or two. A relaxation volume is the defect's swelling of the crystal at a fixed shape: the rise in the cell's pressure times its volume, over the bulk modulus for an even scaling of the perfect crystal. A free crystal's can differ much where the crystal is anisotropic or its atoms shift under pressure, and a small one even in sign. The strain energy is roughly what the even swelling would release, and hasn't been taken off.", "known_errors": "We found no sound measurement for this sort of guest and host, so these values are unchecked. In tests, a still finer mesh moved solution and binding energies by up to 0.07 eV (6%) in eight cases, harder datasets at 600 eV by up to 0.04 eV (1%) in six, and a self-consistent density moved five solution energies by up to 0.03 eV (1%). Seventeen metals' vacancies were within 3% of a second program's. The fine mesh's own correction can be 0.6 eV (20 to 60%), so the other methods, which borrow it, aren't wholly independent. The cell's size wasn't tested. Relaxation volumes come from the coarse mesh, and were up to 12% off for five interstitials, and probably about 20% for copper's vacancy, though one doubtful test gave 50%.", "doubts": ["Some of these results are doubtful; see the notes after them."], "host": {"name": "Al₃Sc", "structure": "Cu₃Au type", "space_group": "Pm-3m (221)", "r²SCAN lattice constants, Å": [4.087, 4.087, 4.087], "r²SCAN bulk modulus, under a uniform stretch with no relaxation, GPa": 92, "supercell": "108 sites, about 12 Å or more from their images", "formation energy, eV per atom": {"r²SCAN": -0.49, "r²SCAN+rVV10": -0.49, "PBEsol": -0.47, "RPBE": -0.44}, "r²SCAN mean Bader charges, e": {"Al": -0.42, "Sc": 1.25}}, "forms": {"as an interstitial": {"solution energy, eV": {"from Ar gas": {"static": {"r²SCAN": 7.97, "r²SCAN+rVV10": 7.9, "PBEsol": 7.83, "RPBE": 7.76}, "with zero-point energies": {"r²SCAN": 7.99, "r²SCAN+rVV10": 7.92, "PBEsol": 7.85, "RPBE": 7.79}}}, "agreement": "r²SCAN, r²SCAN+rVV10, PBEsol and RPBE put the static solution energy from Ar gas from 7.76 to 7.97 eV, a spread of 3% of r²SCAN's value.", "log₁₀ of the solubility in this form": {"under Ar": {"100 °C": {"r²SCAN": -113.8, "r²SCAN+rVV10": -112.9, "PBEsol": -111.9, "RPBE": -111.1}, "400 °C": {"r²SCAN": -65.7, "r²SCAN+rVV10": -65.2, "PBEsol": -64.7, "RPBE": -64.2}, "800 °C": {"r²SCAN": -43.4, "r²SCAN+rVV10": -43.1, "PBEsol": -42.7, "RPBE": -42.4}}}, "r²SCAN's lowest form": {"form": "The guest is on a site of Al, 0.2 Å from its centre. Site with no atom of its own within 0.7 Å: Al (4.3 Å from the guest). An atom of Al (2.8 Å from the guest) lies off the sites, or shares one. An atom of Al (5.2 Å from the guest) lies off the sites, or shares one.", "guest's nearest atoms' distances, Å": {"Al": [2.82, 2.94, 2.94, 2.94, 2.94, 3.32, 3.32, 3.32, 3.32], "Sc": [2.97, 2.97, 2.97, 2.97]}, "guest's Bader charge, e": -0.3, "guest's Bader volume, Å³": 18.3, "quanta of the guest's vibrations, meV": [14, 14, 23], "relaxation volume, Å³": 43.1, "strain energy of the fixed cell, eV": 0.29, "atoms around the guest (x y z from it, Å)": "Al 0.00 2.82 0.00; Al 0.00 -1.94 -2.21; Al -2.21 -1.94 0.00; Al 2.21 -1.94 0.00; Al 0.00 -1.94 2.21; Sc -2.10 0.18 -2.10; Sc 2.10 0.18 -2.10; Sc -2.10 0.18 2.10; Sc 2.10 0.18 2.10; Al 0.00 2.21 -2.47; Al -2.47 2.21 0.00; Al 2.47 2.21 0.00; Al 0.00 2.21 2.47"}}, "at the Al vacancy": {"lone vacancy's formation energy, eV": {"r²SCAN": 1.53, "r²SCAN+rVV10": 1.59, "PBEsol": 1.6, "RPBE": 1.36}, "solution energy, with the making of the vacancy, eV": {"from Ar gas": {"static": {"r²SCAN": 5.81, "r²SCAN+rVV10": 5.69, "PBEsol": 5.43, "RPBE": 5.71}, "with zero-point energies": {"r²SCAN": 5.84, "r²SCAN+rVV10": 5.72, "PBEsol": 5.46, "RPBE": 5.74}}}, "binding energy, eV": {"static": {"r²SCAN": 3.69, "r²SCAN+rVV10": 3.8, "PBEsol": 3.99, "RPBE": 3.41}, "with zero-point energies": {"r²SCAN": 3.69, "r²SCAN+rVV10": 3.8, "PBEsol": 3.99, "RPBE": 3.41}}, "agreement": "r²SCAN, r²SCAN+rVV10, PBEsol and RPBE put the static binding energy from 3.41 to 3.99 eV, a spread of 16% of r²SCAN's value.", "log₁₀ of the vacancies per host atom that would trap half of the guests": {"100 °C": {"r²SCAN": -49.6, "r²SCAN+rVV10": -51.1, "PBEsol": -53.7, "RPBE": -45.9}, "400 °C": {"r²SCAN": -27.4, "r²SCAN+rVV10": -28.2, "PBEsol": -29.7, "RPBE": -25.4}, "800 °C": {"r²SCAN": -17.1, "r²SCAN+rVV10": -17.6, "PBEsol": -18.6, "RPBE": -15.8}}, "in r²SCAN": {"form": "The guest is on a site of Al, 0.0 Å from its centre.", "guest's nearest atoms' distances, Å": {"Sc": [2.95, 2.95, 2.95, 2.95], "Al": [3.03, 3.03, 3.03, 3.03, 3.03, 3.03, 3.03, 3.03]}, "guest's Bader charge, e": -0.3, "guest's Bader volume, Å³": 18.2, "quanta of the guest's vibrations, meV": [15, 15, 20], "relaxation volume, Å³": 17.9, "strain energy of the fixed cell, eV": 0.05, "atoms around the guest (x y z from it, Å)": "Sc -2.08 -2.08 0.00; Sc 2.08 -2.08 0.00; Sc -2.08 2.08 0.00; Sc 2.08 2.08 0.00; Al 0.00 -2.17 2.12; Al -2.17 0.00 2.12; Al 2.17 0.00 2.12; Al 0.00 2.17 2.12; Al 0.00 -2.17 -2.12; Al -2.17 0.00 -2.12; Al 2.17 0.00 -2.12; Al 0.00 2.17 -2.12"}}, "at the Sc vacancy": {"lone vacancy's formation energy, eV": {"r²SCAN": 2.48, "r²SCAN+rVV10": 2.55, "PBEsol": 2.49, "RPBE": 2.18}, "solution energy, with the making of the vacancy, eV": {"from Ar gas": {"static": {"r²SCAN": 6.53, "r²SCAN+rVV10": 6.41, "PBEsol": 5.87, "RPBE": 6.22}, "with zero-point energies": {"r²SCAN": 6.57, "r²SCAN+rVV10": 6.45, "PBEsol": 5.91, "RPBE": 6.26}}}, "binding energy, eV": {"static": {"r²SCAN": 3.92, "r²SCAN+rVV10": 4.04, "PBEsol": 4.44, "RPBE": 3.72}, "with zero-point energies": {"r²SCAN": 3.9, "r²SCAN+rVV10": 4.03, "PBEsol": 4.43, "RPBE": 3.71}}, "agreement": "r²SCAN, r²SCAN+rVV10, PBEsol and RPBE put the static binding energy from 3.72 to 4.44 eV, a spread of 18% of r²SCAN's value.", "log₁₀ of the vacancies per host atom that would trap half of the guests": {"100 °C": {"r²SCAN": -52.1, "r²SCAN+rVV10": -53.8, "PBEsol": -59.2, "RPBE": -49.5}, "400 °C": {"r²SCAN": -28.5, "r²SCAN+rVV10": -29.5, "PBEsol": -32.5, "RPBE": -27.1}, "800 °C": {"r²SCAN": -17.6, "r²SCAN+rVV10": -18.2, "PBEsol": -20.1, "RPBE": -16.7}}, "in r²SCAN": {"form": "The guest is on a site of Sc, 0.0 Å from its centre.", "guest's nearest atoms' distances, Å": {"Al": [2.92, 2.92, 2.92, 2.92, 2.92, 2.92, 2.92, 2.92, 2.92, 2.92, 2.92, 2.92]}, "guest's Bader charge, e": -0.36, "guest's Bader volume, Å³": 17.0, "quanta of the guest's vibrations, meV": [26, 26, 26], "relaxation volume, Å³": 11.8, "strain energy of the fixed cell, eV": 0.02, "atoms around the guest (x y z from it, Å)": "Al 2.06 2.06 0.00; Al -2.06 2.06 0.00; Al 2.06 -2.06 0.00; Al -2.06 -2.06 0.00; Al 2.06 0.00 2.06; Al -2.06 0.00 2.06; Al 0.00 2.06 2.06; Al 0.00 -2.06 2.06; Al 2.06 0.00 -2.06; Al -2.06 0.00 -2.06; Al 0.00 2.06 -2.06; Al 0.00 -2.06 -2.06"}}}, "notes_on_the_results": {"doubts": ["The fixed cell holds 0.29 eV of strain with the lowest interstitial, and in a larger one its energy would probably be lower by half of that or more."]}, "run_times": ["a perfect crystal, relaxed in r²SCAN in VASP, 4 runs (1 to 4 atoms): 45 to 265 s each on 32 vCPUs (AMD EPYC).", "a perfect crystal, relaxed in PBEsol in VASP, 3 runs (1 to 4 atoms): 27 to 106 s each on 32 vCPUs (AMD EPYC).", "a perfect crystal, relaxed in RPBE in VASP, 3 runs (1 to 4 atoms): 27 to 97 s each on 32 vCPUs (AMD EPYC).", "a perfect crystal, relaxed in r²SCAN+rVV10 in VASP, 3 runs (1 to 4 atoms): 52 to 306 s each on 32 vCPUs (AMD EPYC).", "a reference gas, relaxed in r²SCAN in VASP, with its vibrations (1 atoms): 55 s on 16 vCPUs (AMD EPYC).", "a reference gas, relaxed in PBEsol in VASP, with its vibrations (1 atoms): 25 s on 16 vCPUs (Intel Xeon).", "a reference gas, relaxed in RPBE in VASP, with its vibrations (1 atoms): 31 s on 16 vCPUs (AMD EPYC).", "a reference gas, relaxed in r²SCAN+rVV10 in VASP, with its vibrations (1 atoms): 80 s on 16 vCPUs (Intel Xeon).", "single points in r²SCAN and r²SCAN+rVV10 in VASP, with Bader charges by critic2, and r²SCAN's levels on the fine mesh, 7 runs (107 to 109 atoms): 1,514 to 4,492 s each on 32 vCPUs (AMD EPYC, Intel Xeon).", "a PBEsol single point in VASP, on the coarse mesh, 7 runs (107 to 109 atoms): 311 to 531 s each on 16 vCPUs (AMD EPYC, Intel Xeon).", "a RPBE single point in VASP, on the coarse mesh, 7 runs (107 to 109 atoms): 364 to 884 s each on 16 vCPUs (AMD EPYC).", "a search for forms and paths with the learned potential PET-OMat-S 1.0, which only proposes structures (109 atoms): 581 s on 8 vCPUs (AMD EPYC).", "a search for forms and paths with the learned potential PET-MAD-S 1.6, which only proposes structures (109 atoms): 960 s on 8 vCPUs (AMD EPYC).", "the choice of the next runs, with any further paths from the learned potential PET-OMat-S 1.0, 6 runs: 2 to 4 s each on 4 vCPUs (AMD EPYC, Intel Xeon).", "a r²SCAN single point in VASP, to screen a proposed structure, 27 runs (107 to 109 atoms): 246 to 1,937 s each on 16 vCPUs (AMD EPYC, Intel Xeon).", "a r²SCAN relaxation in VASP, with the guest's force constants, 3 runs (108 to 109 atoms): 1,595 to 4,421 s each on 32 vCPUs (AMD EPYC, Intel Xeon).", "a r²SCAN search for a saddle in VASP, with the guest's force constants and a descent to its ends, 3 runs (109 atoms): 5,013 to 6,084 s each on 32 vCPUs (AMD EPYC, Intel Xeon).", "PBEsol single points in VASP, with and without spin, 4 runs (108 to 109 atoms): 820 to 993 s each on 16 vCPUs (AMD EPYC, Intel Xeon).", "a search for single sites' forms with the learned potential PET-MAD-S 1.6, which only proposes structures, 2 runs (107 atoms): 406 to 412 s each on 4 vCPUs (AMD EPYC).", "a search for single sites' forms with the learned potential PET-OMat-S 1.0, which only proposes structures, 2 runs (107 atoms): 220 to 235 s each on 4 vCPUs (AMD EPYC).", "a r²SCAN relaxation in VASP, 2 runs (107 atoms): 782 to 857 s each on 32 vCPUs (AMD EPYC).", "a search for the guest's forms at a vacancy with the learned potential PET-OMat-S 1.0, which only proposes structures, 4 runs (108 atoms): 46 to 90 s each on 8 vCPUs (AMD EPYC, Intel Xeon).", "a search for the guest's forms at a vacancy with the learned potential PET-MAD-S 1.6, which only proposes structures, 2 runs (108 atoms): 152 to 181 s each on 8 vCPUs (AMD EPYC, Intel Xeon)."]}